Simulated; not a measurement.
{"property": "how strain changes a point defect's energies", "host": "silicon", "formula": "Si", "defect": "S on a site of Si", "symbol": "S_Si", "method": "Plane-wave PAW DFT, in a supercell of 256 sites with one k-point away from Γ, Gaussian smearing of 0.01 eV and no symmetry, at 0 K and without vibrations, dispersion or spin–orbit coupling. Each charge starts from its own lowest site, structure and spin, which a search of many sites, rebonded shapes and random moves had found in r²SCAN and HSE06, without strain and with an older build. HSE06 relaxed the atoms to 0.005 eV/Å without strain, and to 0.01 at each strain of the series. DD-r²SCAN and r²SCAN each moved the atoms again, without strain. Each method has its own lattice and elastic constants, and its cutoff's middle is 390 eV in HSE06, 450 eV in DD-r²SCAN and 450 eV in r²SCAN. DD-r²SCAN is a dielectric-dependent global hybrid on r²SCAN, whose 8.5% of exact exchange is the inverse of r²SCAN's optical permittivity. G₀W₀ gives only the slope of the host's gap, on r²SCAN's orbitals and lattice and among 6×6×6 k-points, and warned that its gap or screening isn't converged. Each relaxed cell was searched for lower electronic states, with an open shell's net spin held. A strained one starts from the unstrained structure and magnetic order, so another form may come lower under strain. Dipoles come from the stress less the perfect supercell's, averaged over the defect's own symmetry. Charged formation energies have Kumagai and Oba's correction, with r²SCAN's static permittivity and its slope in the strain. Their dipoles take the band edge's own slope, in place of the program's estimated offset.", "known_error": "Against measurements, and as a share of their mean size, HSE06 missed the volumes of 12 dopants in Si, Ge, GaAs and diamond by 20% on average, the pressure shifts of 16 levels in Si, Ge, GaAs and InP by 19%, and the traceless dipoles of 6 defects in Si and diamond by 26%, with every clear sign right. Most of those levels' shifts are largely the band's own. No other host was checked, and so no oxide or nitride.", "definitions": "Strain and stress are positive in tension. The conventional cell's a lies along x and its b in the plane of x and y, and tensors are listed as xx, yy, zz, yz, xz and xy. The elastic dipole is minus the formation energy's slope in the strain, with the atoms' chemical potentials fixed. The relaxation volume is that energy's slope in the pressure, where 1 Å³ is 6.24 meV/GPa. It's the crystal's change of volume at a fixed number of sites. An atom's listed neighbours are only its nearest, and may leave out bonds that are over about a tenth longer. A charged defect's values depend on where its electrons go, and have the Fermi level tied to the valence band's top unless they name the conduction band. Where a strain splits either edge, dipoles and slopes take its mean, while the series takes the highest valence state and the lowest conduction one. Under biaxial strain the crystal is a film on the named plane with a free face, and under uniaxial stress a bar along the named direction with free sides, both by linear elasticity.", "notes": [], "host_crystal": {"space_group": "Fd-3m", "a_b_c_Å": {"HSE06": [5.439, 5.439, 5.439], "DD-r²SCAN": [5.438, 5.438, 5.438], "r²SCAN": [5.444, 5.444, 5.444]}, "volume_per_atom_Å3": {"HSE06": 20.11, "DD-r²SCAN": 20.1, "r²SCAN": 20.17}, "bulk_modulus_GPa": {"HSE06": 98, "DD-r²SCAN": 99, "r²SCAN": 97}, "elastic_constants_in_HSE06_GPa": {"C11": 169, "C12": 63, "C44": 81}, "band_gap_eV": {"HSE06": 1.14, "DD-r²SCAN": 1.13, "r²SCAN": 0.77}, "gap_under_pressure_meV_per_GPa": {"HSE06": -17.8, "DD-r²SCAN": -17.0, "r²SCAN": -17.7, "G₀W₀": -15.4}, "dipole_to_add_per_unit_charge_for_the_conduction_band_in_HSE06_eV": [-1.7, -1.7, -1.7, 0.0, 0.0, 0.0]}, "states": [{"charge": 2, "net_spin_μB": 0, "structure_in_HSE06": {"point_group_within_0.04_Å": "-43m", "in_words": "One S has 4 Si at 2.42 Å, and lies on a site of Si, which in the perfect crystal has 4 neighbours at a mean 2.35 Å.", "nearest_atoms_Å": ["S 0.00 0.00 0.00", "Si 1.40 1.40 1.40", "Si 1.40 -1.40 -1.40", "Si -1.40 1.40 -1.40", "Si -1.40 -1.40 1.40"]}, "Bader_charges_and_volumes_in_HSE06": "S -1.27 e and 26.3 Å³", "elastic_dipole_eV": {"HSE06": [0.0, 0.0, 0.0, 0.0, 0.0, 0.0], "DD-r²SCAN": [0.1, 0.1, 0.1, 0.0, 0.0, 0.0], "r²SCAN": [0.2, 0.2, 0.2, 0.0, 0.0, 0.0]}, "relaxation_volume_Å3": {"HSE06": 0.0, "DD-r²SCAN": 0.1, "r²SCAN": 0.4}, "relaxation_volume_with_the_Fermi_level_at_the_conduction_band_Å3": {"HSE06": -5.7, "DD-r²SCAN": -5.3, "r²SCAN": -5.3}, "slopes_of_the_formation_energy": {"meV_per_%_of_biaxial_strain": {"(0 0 1)": {"HSE06": 0, "DD-r²SCAN": -1, "r²SCAN": -3}}, "meV_per_%_of_strain_under_uniaxial_stress": {"[1 1 0]": {"HSE06": 0, "DD-r²SCAN": 0, "r²SCAN": -1}}}}, {"charge": 1, "net_spin_μB": 1, "structure_in_HSE06": {"point_group_within_0.04_Å": "-43m", "in_words": "One S has 4 Si at 2.44 to 2.45 Å, and lies on a site of Si, which in the perfect crystal has 4 neighbours at a mean 2.35 Å. The largest moments, in μB, are 0.10 on Si, 0.10 on Si, 0.10 on Si and 0.10 on Si.", "nearest_atoms_Å": ["S 0.00 0.00 0.00", "Si 1.41 1.41 1.41", "Si 1.41 -1.41 -1.41", "Si -1.41 -1.41 1.41", "Si -1.41 1.41 -1.41"]}, "Bader_charges_and_volumes_in_HSE06": "S -1.17 e and 26.0 Å³", "elastic_dipole_eV": {"HSE06": [-0.2, -0.2, -0.2, 0.0, 0.0, 0.0], "DD-r²SCAN": [0.0, 0.0, 0.0, 0.0, 0.0, 0.0], "r²SCAN": [0.1, 0.1, 0.1, 0.0, 0.0, 0.0]}, "relaxation_volume_Å3": {"HSE06": -0.3, "DD-r²SCAN": 0.0, "r²SCAN": 0.1}, "relaxation_volume_with_the_Fermi_level_at_the_conduction_band_Å3": {"HSE06": -3.2, "DD-r²SCAN": -2.7, "r²SCAN": -2.7}, "slopes_of_the_formation_energy": {"meV_per_%_of_biaxial_strain": {"(0 0 1)": {"HSE06": 2, "DD-r²SCAN": 0, "r²SCAN": -1}}, "meV_per_%_of_strain_under_uniaxial_stress": {"[1 1 0]": {"HSE06": 1, "DD-r²SCAN": 0, "r²SCAN": 0}}}}, {"charge": 0, "net_spin_μB": 0, "structure_in_HSE06": {"point_group_within_0.04_Å": "-43m", "in_words": "One S has 4 Si at 2.46 Å, and lies on a site of Si, which in the perfect crystal has 4 neighbours at a mean 2.35 Å.", "nearest_atoms_Å": ["S 0.00 0.00 0.00", "Si 1.42 1.42 1.42", "Si 1.42 -1.42 -1.42", "Si -1.42 1.42 -1.42", "Si -1.42 -1.42 1.42"]}, "Bader_charges_and_volumes_in_HSE06": "S -1.08 e and 25.7 Å³", "elastic_dipole_eV": {"HSE06": [-0.8, -0.8, -0.8, 0.0, 0.0, 0.0], "DD-r²SCAN": [-0.7, -0.7, -0.7, 0.0, 0.0, 0.0], "r²SCAN": [-0.7, -0.7, -0.7, 0.0, 0.0, 0.0]}, "relaxation_volume_Å3": {"HSE06": -1.4, "DD-r²SCAN": -1.1, "r²SCAN": -1.1}, "slopes_of_the_formation_energy": {"meV_per_%_of_biaxial_strain": {"(0 0 1)": {"HSE06": 10, "DD-r²SCAN": 9, "r²SCAN": 9}}, "meV_per_%_of_strain_under_uniaxial_stress": {"[1 1 0]": {"HSE06": 5, "DD-r²SCAN": 4, "r²SCAN": 4}}}}], "levels": [{"transition": "(+2/+1)", "above_the_valence_band_eV": {"HSE06": 0.52, "DD-r²SCAN": 0.43, "r²SCAN": 0.2}, "growth_of_its_distance_from_the_valence_band_meV_per_GPa": {"HSE06": -2, "DD-r²SCAN": -1, "r²SCAN": -2}, "growth_of_its_distance_from_the_conduction_band_meV_per_GPa": {"HSE06": -16, "DD-r²SCAN": -16, "r²SCAN": -16}}, {"transition": "(+1/0)", "above_the_valence_band_eV": {"HSE06": 0.89, "DD-r²SCAN": 0.83, "r²SCAN": 0.57}, "growth_of_its_distance_from_the_valence_band_meV_per_GPa": {"HSE06": -7, "DD-r²SCAN": -7, "r²SCAN": -8}, "growth_of_its_distance_from_the_conduction_band_meV_per_GPa": {"HSE06": -11, "DD-r²SCAN": -10, "r²SCAN": -10}}], "agreement_of_the_methods": "Each of the defect's volumes and slopes has 3 methods. Of the 7 that aren't close to zero, they agree on every sign, and their range is a median 13% of the largest size. They agree on the order of the charges' volumes.", "series_in_HSE06": {"hydrostatic_pressure": {"volume_change_%": [-1.5, 0.0, 1.5], "pressure_GPa": [1.52, 0.0, -1.42], "band_gap_eV": [1.109, 1.136, 1.162], "charge_+2": {"change_in_formation_energy_meV": [0, 0, -2], "the_same_at_the_conduction_band_meV": [-55, 0, 50], "mean_distance_from_S_to_its_4_nearest_Si_Å": [2.404, 2.421, 2.439]}, "charge_+1": {"change_in_formation_energy_meV": [-4, 0, 0], "the_same_at_the_conduction_band_meV": [-31, 0, 26], "mean_distance_from_S_to_its_4_nearest_Si_Å": [2.424, 2.442, 2.459]}, "charge_0": {"change_in_formation_energy_meV": [-15, 0, 10], "mean_distance_from_S_to_its_4_nearest_Si_Å": [2.44, 2.458, 2.475]}, "(+2/+1)_above_the_valence_band_eV": [0.515, 0.518, 0.521], "(+1/0)_above_the_valence_band_eV": [0.879, 0.89, 0.9]}, "biaxial_strain_on_(0 0 1)": {"strain_%": [-2.0, -1.0, 0.0, 1.0, 2.0], "stress_GPa": [-3.92, -1.9, 0.0, 1.8, 3.49], "volume_change_per_unit_strain": 1.26, "band_gap_eV": [0.89, 1.015, 1.136, 0.965, 0.799], "rise_of_the_valence_top_beyond_its_mean_slope_meV": [97, 46, 0, 86, 169], "what_spin–orbit_coupling_would_add_to_that_rise_meV": [0, 0, 0, -14, -16], "charge_+2": {"change_in_formation_energy_meV": [177, 88, 0, 167, 321], "the_same_at_the_conduction_band_meV": [-315, -154, 0, -175, -353], "mean_distance_from_S_to_its_4_nearest_Si_Å": [2.393, 2.407, 2.421, 2.436, 2.451]}, "charge_+1": {"change_in_formation_energy_meV": [54, 34, 0, 78, 137], "the_same_at_the_conduction_band_meV": [-192, -87, 0, -93, -200], "mean_distance_from_S_to_its_4_nearest_Si_Å": [2.411, 2.426, 2.442, 2.456, 2.469]}, "charge_0": {"change_in_formation_energy_meV": [-90, -28, 0, -7, -47], "mean_distance_from_S_to_its_4_nearest_Si_Å": [2.424, 2.441, 2.458, 2.471, 2.482]}, "(+2/+1)_above_the_valence_band_eV": [0.396, 0.465, 0.518, 0.43, 0.335], "(+1/0)_above_the_valence_band_eV": [0.747, 0.828, 0.89, 0.805, 0.707]}, "uniaxial_stress_along_[1 1 0]": {"strain_%": [-1.0, 0.0, 1.0], "stress_GPa": [-1.76, 0.0, 1.7], "volume_change_per_unit_strain": 0.59, "band_gap_eV": [1.027, 1.136, 1.048], "rise_of_the_valence_top_beyond_its_mean_slope_meV": [74, 0, 40], "what_spin–orbit_coupling_would_add_to_that_rise_meV": [-13, 0, -5], "charge_+2": {"change_in_formation_energy_meV": [146, 0, 77], "the_same_at_the_conduction_band_meV": [-72, 0, -99], "mean_distance_from_S_to_its_4_nearest_Si_Å": [2.415, 2.421, 2.428]}, "charge_+1": {"change_in_formation_energy_meV": [64, 0, 28], "the_same_at_the_conduction_band_meV": [-45, 0, -60], "mean_distance_from_S_to_its_4_nearest_Si_Å": [2.435, 2.442, 2.449]}, "charge_0": {"change_in_formation_energy_meV": [-20, 0, -16], "mean_distance_from_S_to_its_4_nearest_Si_Å": [2.451, 2.458, 2.464]}, "(+2/+1)_above_the_valence_band_eV": [0.436, 0.518, 0.47], "(+1/0)_above_the_valence_band_eV": [0.806, 0.89, 0.847]}}, "run_times": ["HSE06 relaxation and search for lower states of the perfect supercell, in the DFT code (256 atoms): 30 s on one H200.", "HSE06 relaxation and search for lower states, in the DFT code, 3 runs (256 atoms): 37 to 49 s each on one H200.", "HSE06 relaxations and searches for lower states under strain of the perfect supercell, in the DFT code, 2 runs (256 atoms): 59 to 105 s each on one H100.", "HSE06 relaxations and searches for lower states under strain of the perfect supercell, in the DFT code (256 atoms): 61 s on one H200.", "HSE06 relaxations and searches for lower states under strain, in the DFT code, 3 runs (256 atoms): 224 to 260 s each on one H200.", "DD-r²SCAN relaxation and search for lower states of the perfect supercell, in the DFT code (256 atoms): 47 s on one H200.", "DD-r²SCAN relaxation and search for lower states, in the DFT code, 3 runs (256 atoms): 44 to 63 s each on one H200.", "r²SCAN relaxation and search for lower states of the perfect supercell, in the DFT code (256 atoms): 158 s on 16 vCPUs (AMD EPYC).", "r²SCAN relaxation and search for lower states, in the DFT code, 3 runs (256 atoms): 96 to 351 s each on 16 vCPUs (AMD EPYC)."]}